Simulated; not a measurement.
{"series": "Paramagnetic pairs with La on a site of Zr in Hf₀.₅Zr₀.₅O₂ in hafnia's polar orthorhombic form, with Hf and Zr in alternate (001) planes, at the charge +1", "what_changes": "its partner (a small v is a vacancy)", "about": "These values are gathered from the members' own records, and the series may have further members that aren't given here. A pair of members is compared in the methods that have both. The methods disagree on it if two put it in opposite orders, each by more than any stated margin, and it's otherwise too close to tell if one is within that margin. Signs are counted likewise. A percentage is null where the mean size is within the margin. Agreement between methods doesn't show that they're right.", "quantities": [{"quantity": "the principal hyperfine coupling of ¹⁷⁷Hf, for the shell and along the axis where it's largest in HSE06, in MHz", "methods_and_checks": ["These are calculated by DFT in VASP, in HSE06, a dielectric-dependent PBE0, r²SCAN and PBEsol, all at HSE06's static structure, with no spin–orbit coupling. Even in the hybrids, a small isotropic part can be off by tens of per cent or more for that reason, as each record's tests on radicals show. Each cell has one k-point. For the same spin density a coupling goes as 1/S. Against measured couplings, HSE06's median error in size was 7% for nuclei other than transition-metal guests' own, which passed our check, and 39% for those, which missed it: d³ and d⁵ ions were too small, and the d⁷ and d⁸ ions of Co, Ni and Cu too large."], "members": [{"member": "F_O, S = 1/2", "note": "on site 2 of O's 4 kinds (2 Hf and 1 Zr at a mean 2.11 Å in the crystal); a small coupling of Zr is rough; perhaps not the lowest state", "HSE06": -26.7, "DD-PBE0": -25.1, "r²SCAN": -22.4, "PBEsol": -17.5}, {"member": "H_i, S = 1/2", "note": "a small coupling of Zr is rough; perhaps not the lowest state", "HSE06": -26.5, "DD-PBE0": -24.9, "r²SCAN": -22.5, "PBEsol": -17.7}, {"member": "N_O, S = 1/2", "note": "on site 3 of O's 4 kinds (2 Hf and 2 Zr at a mean 2.19 Å in the crystal); a small coupling of Zr is rough", "HSE06": -18.2, "DD-PBE0": -17.6, "r²SCAN": -19.3, "PBEsol": -15.4}, {"member": "Ta_Hf, S = 1/2", "note": "a small coupling of Zr is rough; perhaps not the lowest state", "HSE06": -26.9, "DD-PBE0": -25.3, "r²SCAN": -22.6, "PBEsol": -17.7}], "agreement": {"margin": 1.0, "all methods": {"on_each_member's_sign": {"agree": 4, "disagree": 0}, "on_each_pair's_order": {"agree": 3, "disagree": 0, "too_close_to_tell": 3}}, "DD-PBE0 against HSE06": {"on_each_member's_sign": {"agree": 4, "disagree": 0}, "on_each_pair's_order": {"agree": 3, "disagree": 0, "too_close_to_tell": 3}, "mean_difference": 1.35, "mean_absolute_difference_as_percent_of_the_mean_size": 5.5, "mean_absolute_difference_in_changes_between_members_as_percent_of_their_mean_size": 11.4}, "r²SCAN against HSE06": {"on_each_member's_sign": {"agree": 4, "disagree": 0}, "on_each_pair's_order": {"agree": 3, "disagree": 0, "too_close_to_tell": 3}, "mean_difference": 2.87, "mean_absolute_difference_as_percent_of_the_mean_size": 13.9, "mean_absolute_difference_in_changes_between_members_as_percent_of_their_mean_size": 62.7}, "PBEsol against HSE06": {"on_each_member's_sign": {"agree": 4, "disagree": 0}, "on_each_pair's_order": {"agree": 3, "disagree": 0, "too_close_to_tell": 3}, "mean_difference": 7.5, "mean_absolute_difference_as_percent_of_the_mean_size": 30.5, "mean_absolute_difference_in_changes_between_members_as_percent_of_their_mean_size": 74.5}}}, {"quantity": "the principal hyperfine coupling of ¹⁷O, for the shell and along the axis where it's largest in HSE06, in MHz", "methods_and_checks": ["These are calculated by DFT in VASP, in HSE06, a dielectric-dependent PBE0, r²SCAN and PBEsol, all at HSE06's static structure, with no spin–orbit coupling. Even in the hybrids, a small isotropic part can be off by tens of per cent or more for that reason, as each record's tests on radicals show. Each cell has one k-point. For the same spin density a coupling goes as 1/S. Against measured couplings, HSE06's median error in size was 7% for nuclei other than transition-metal guests' own, which passed our check, and 39% for those, which missed it: d³ and d⁵ ions were too small, and the d⁷ and d⁸ ions of Co, Ni and Cu too large."], "members": [{"member": "F_O, S = 1/2", "note": "on site 2 of O's 4 kinds (2 Hf and 1 Zr at a mean 2.11 Å in the crystal); a small coupling of Zr is rough; perhaps not the lowest state", "HSE06": -234.0, "DD-PBE0": -225.0, "r²SCAN": -245.0, "PBEsol": -179.0}, {"member": "H_i, S = 1/2", "note": "a small coupling of Zr is rough; perhaps not the lowest state", "HSE06": -233.0, "DD-PBE0": -225.0, "r²SCAN": -245.0, "PBEsol": -178.0}, {"member": "N_O, S = 1/2", "note": "on site 3 of O's 4 kinds (2 Hf and 2 Zr at a mean 2.19 Å in the crystal); a small coupling of Zr is rough", "HSE06": -104.0, "DD-PBE0": -102.0, "r²SCAN": -111.0, "PBEsol": -87.7}, {"member": "Ta_Hf, S = 1/2", "note": "a small coupling of Zr is rough; perhaps not the lowest state", "HSE06": -234.0, "DD-PBE0": -225.0, "r²SCAN": -245.0, "PBEsol": -178.0}], "agreement": {"margin": 1.0, "all methods": {"on_each_member's_sign": {"agree": 4, "disagree": 0}, "on_each_pair's_order": {"agree": 3, "disagree": 0, "too_close_to_tell": 3}}, "DD-PBE0 against HSE06": {"on_each_member's_sign": {"agree": 4, "disagree": 0}, "on_each_pair's_order": {"agree": 3, "disagree": 0, "too_close_to_tell": 3}, "mean_difference": 7.0, "mean_absolute_difference_as_percent_of_the_mean_size": 3.5, "mean_absolute_difference_in_changes_between_members_as_percent_of_their_mean_size": 5.6}, "r²SCAN against HSE06": {"on_each_member's_sign": {"agree": 4, "disagree": 0}, "on_each_pair's_order": {"agree": 3, "disagree": 0, "too_close_to_tell": 3}, "mean_difference": -10.2, "mean_absolute_difference_as_percent_of_the_mean_size": 5.1, "mean_absolute_difference_in_changes_between_members_as_percent_of_their_mean_size": 3.8}, "PBEsol against HSE06": {"on_each_member's_sign": {"agree": 4, "disagree": 0}, "on_each_pair's_order": {"agree": 3, "disagree": 0, "too_close_to_tell": 3}, "mean_difference": 45.6, "mean_absolute_difference_as_percent_of_the_mean_size": 22.6, "mean_absolute_difference_in_changes_between_members_as_percent_of_their_mean_size": 30.5}}}, {"quantity": "the principal hyperfine coupling of ⁹¹Zr, for the shell and along the axis where it's largest in HSE06, in MHz", "methods_and_checks": ["These are calculated by DFT in VASP, in HSE06, a dielectric-dependent PBE0, r²SCAN and PBEsol, all at HSE06's static structure, with no spin–orbit coupling. Even in the hybrids, a small isotropic part can be off by tens of per cent or more for that reason, as each record's tests on radicals show. Each cell has one k-point. For the same spin density a coupling goes as 1/S. Against measured couplings, HSE06's median error in size was 7% for nuclei other than transition-metal guests' own, which passed our check, and 39% for those, which missed it: d³ and d⁵ ions were too small, and the d⁷ and d⁸ ions of Co, Ni and Cu too large."], "members": [{"member": "F_O, S = 1/2", "note": "on site 2 of O's 4 kinds (2 Hf and 1 Zr at a mean 2.11 Å in the crystal); a small coupling of Zr is rough; perhaps not the lowest state", "HSE06": 17.1, "DD-PBE0": 16.2, "r²SCAN": 14.2, "PBEsol": 12.6}, {"member": "H_i, S = 1/2", "note": "a small coupling of Zr is rough; perhaps not the lowest state", "HSE06": 17.7, "DD-PBE0": 16.1, "r²SCAN": 14.1, "PBEsol": 12.4}, {"member": "N_O, S = 1/2", "note": "on site 3 of O's 4 kinds (2 Hf and 2 Zr at a mean 2.19 Å in the crystal); a small coupling of Zr is rough", "HSE06": 6.85, "DD-PBE0": 7.0, "r²SCAN": 7.51, "PBEsol": 5.83}, {"member": "Ta_Hf, S = 1/2", "note": "a small coupling of Zr is rough; perhaps not the lowest state", "HSE06": 17.6, "DD-PBE0": 16.2, "r²SCAN": 14.2, "PBEsol": 13.1}], "agreement": {"margin": 1.0, "all methods": {"on_each_member's_sign": {"agree": 4, "disagree": 0}, "on_each_pair's_order": {"agree": 3, "disagree": 0, "too_close_to_tell": 3}}, "DD-PBE0 against HSE06": {"on_each_member's_sign": {"agree": 4, "disagree": 0}, "on_each_pair's_order": {"agree": 3, "disagree": 0, "too_close_to_tell": 3}, "mean_difference": -0.938, "mean_absolute_difference_as_percent_of_the_mean_size": 6.8, "mean_absolute_difference_in_changes_between_members_as_percent_of_their_mean_size": 17.4}, "r²SCAN against HSE06": {"on_each_member's_sign": {"agree": 4, "disagree": 0}, "on_each_pair's_order": {"agree": 3, "disagree": 0, "too_close_to_tell": 3}, "mean_difference": -2.31, "mean_absolute_difference_as_percent_of_the_mean_size": 17.8, "mean_absolute_difference_in_changes_between_members_as_percent_of_their_mean_size": 40.2}, "PBEsol against HSE06": {"on_each_member's_sign": {"agree": 4, "disagree": 0}, "on_each_pair's_order": {"agree": 3, "disagree": 0, "too_close_to_tell": 3}, "mean_difference": -3.83, "mean_absolute_difference_as_percent_of_the_mean_size": 25.9, "mean_absolute_difference_in_changes_between_members_as_percent_of_their_mean_size": 38.9}}}]}